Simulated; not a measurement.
{"series": "Pairs of an interstitial H with a defect on a site of Ga in wurtzite GaN, at the charge -1", "what_changes": "the partner", "about": "These values are gathered from the members' own records, and the series may have further members that aren't given here. A pair of members is compared in the methods that have both. The methods disagree on it if two put it in opposite orders, each by more than any stated margin, and it's otherwise too close to tell if one is within that margin. Signs are counted likewise. A percentage is null where the mean size is within the margin. Agreement between methods doesn't show that they're right.", "quantities": [{"quantity": "the relaxation volume with the Fermi level tied to the valence band's edge, in Å³", "methods_and_checks": ["Plane-wave PAW DFT, from supercells' stresses, with each method on its own lattice. Against measurements, and as a share of their mean size, HSE06 missed the volumes of 12 dopants in Si, Ge, GaAs and diamond by 20% on average, the pressure shifts of 16 levels in Si, Ge, GaAs and InP by 19%, and the traceless dipoles of 6 defects in Si and diamond by 26%, with every clear sign right. Most of those levels' shifts are largely the band's own. No other host was checked, and so no oxide or nitride."], "members": [{"member": "Al on a site of Ga", "HSE06": 1.7, "DD-r²SCAN": 1.7, "r²SCAN": 1.6}, {"member": "In on a site of Ga", "HSE06": 11.2, "DD-r²SCAN": 11.1, "r²SCAN": 11.2}, {"member": "Li on a site of Ga", "HSE06": 3.8, "DD-r²SCAN": 3.7, "r²SCAN": 3.6, "HSEsol": 3.6}, {"member": "Sc on a site of Ga", "HSE06": 9.1, "DD-r²SCAN": 9.1, "r²SCAN": 8.9}, {"member": "a vacancy of Ga", "HSE06": 2.5, "DD-r²SCAN": 2.2, "r²SCAN": 1.5}], "agreement": {"margin": 0.7, "all methods": {"on_each_member's_sign": {"agree": 5, "disagree": 0}, "on_each_pair's_order": {"agree": 9, "disagree": 0, "too_close_to_tell": 1}}, "DD-r²SCAN against HSE06": {"on_each_member's_sign": {"agree": 5, "disagree": 0}, "on_each_pair's_order": {"agree": 9, "disagree": 0, "too_close_to_tell": 1}, "mean_difference": -0.1, "mean_absolute_difference_as_percent_of_the_mean_size": 1.8, "mean_absolute_difference_in_changes_between_members_as_percent_of_their_mean_size": 2.7}, "r²SCAN against HSE06": {"on_each_member's_sign": {"agree": 5, "disagree": 0}, "on_each_pair's_order": {"agree": 9, "disagree": 0, "too_close_to_tell": 1}, "mean_difference": -0.3, "mean_absolute_difference_as_percent_of_the_mean_size": 5.3, "mean_absolute_difference_in_changes_between_members_as_percent_of_their_mean_size": 8.2}}}]}